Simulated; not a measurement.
{"formula": "NaGd(SeO4)2", "space_group": "P-1", "property": "effective masses", "method": {"name": "r²SCAN without spin–orbit coupling or phonons, as the bare bands' conductivity masses, averaged over each edge's carriers at 300 K", "program": "The DFT code and BoltzTraP2 26.3.1"}, "notes": ["A carrier's mass is the harmonic mean over directions.", "The distance to the next band is the least at one k-point, among the states within 0.1 eV of the edge.", "A density-of-states mass is that of one band with both spins which would hold as many carriers.", "Spin–orbit coupling on its heavy atoms can change the masses markedly.", "The moments are held in their order, which a real crystal may have lost at 300 K. Another order, even of nearly the same energy, can halve or double a heavy mass.", "Coordinates of k are in the reciprocal axes of the conventional cell.", "The remaining notes are on the crystal's structure and ground state.", "The gap in r²SCAN is typically 20 to 30% too narrow, by our tests.", "r²SCAN can choose the wrong magnetic order, or give one to a crystal that really has none."], "caution": "Some of these results are doubtful; see the notes after them.", "structure": {"cell": {"a": 6.567, "b": 6.985, "c": 7.245, "alpha": 80.31, "beta": 83.49, "gamma": 89.48}, "sites": [["Na", "2i", 0.072, 0.1901, 0.2262], ["Gd", "2i", 0.3499, 0.6917, 0.3073], ["Se", "2i", 0.133, 0.3123, 0.7174], ["Se", "2i", 0.4301, 0.7834, 0.7907], ["O", "2i", 0.0085, 0.8549, 0.3452], ["O", "2i", 0.0362, 0.5135, 0.2706], ["O", "2i", 0.2469, 0.2382, 0.9043], ["O", "2i", 0.2841, 0.7852, 0.6206], ["O", "2i", 0.2787, 0.7895, 0.9865], ["O", "2i", 0.3288, 0.3851, 0.5537], ["O", "2i", 0.4115, 0.0292, 0.2595], ["O", "2i", 0.4291, 0.4112, 0.1838]], "relaxed_in": "r²SCAN", "starting_structure": "a guess, made by putting other elements into another crystal's structure, and relaxing or resizing it with learned potentials"}, "values": {"electron_mass_mₑ": 5.2, "electron_masses_by_direction_mₑ": {"at 18° from [110]": 4.6, "at 4° from c": 5.2, "at 13° from [1−10]": 5.9}, "electron_density_of_states_mass_mₑ": 1.9, "effective_density_of_conduction_states_at_300_K_per_cm3": 6.3e+19, "conduction_bottom_at": "Γ", "distance_to_the_next_conduction_band_of_its_spin_eV": 0.01, "distance_to_the_conduction_bottom_of_the_other_spin_eV": 0.04, "hole_mass_mₑ": 6.8, "hole_masses_by_direction_mₑ": {"at 21° from the normal to the ab plane": 3.7, "at 15° from [111]": 6.7, "at 13° from [1−10]": 46}, "hole_density_of_states_mass_mₑ": 7.6, "effective_density_of_valence_states_at_300_K_per_cm3": 5.2e+20, "valence_top_at": "zone-boundary point k = (0.5, −0.5, 0)", "distance_to_the_next_valence_band_of_its_spin_eV": 0.05, "distance_to_the_valence_top_of_the_other_spin_eV": 0.01}, "ground_state": {"method": "r²SCAN", "program": "dft", "energy_above_hull_meV_per_atom": 0, "magnetic_order": "ferromagnetic", "kind_of_order_is_decided_in_this_method": false}, "notes_on_the_results": {"notes": ["The conduction bottom may be gadolinium's empty 4f level, as it chiefly was in 13 of the 29 crystals with Gd and a gap over 4 eV whose edges we analysed. The electrons' masses then depend strongly on where that level falls, and in one repeat a second code's was nearly three times as heavy.", "The remaining notes are on the crystal's structure and ground state.", "The magnetic order is undecided, since the lowest states are too close to rank with confidence."], "on_the_method": {"known_error": "We have no test on magnets or on bands as narrow as its electrons' and holes', whose masses depend strongly on the functional, and whose real carriers often hop as small polarons."}}, "run_times": {"this_property": ["r²SCAN single point with band energies, 5 runs (24 atoms, 120 k-points, spin-polarised): from 53 s (bands at 92 k-points) to 3.0 min (bands at 320 k-points) on 16 vCPUs (Intel Xeon), summing to 9.3 min.", "BoltzTraP2, band interpolation and Boltzmann transport (24 atoms, 28 bands, 628 irreducible k-points): 22 s on 4 vCPUs (AMD EPYC).", "Together these used 2.5 vCPU-hours."]}}